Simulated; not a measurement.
{"formula": "Y3Pd2Au", "space_group": "P2_1/m", "property": "Bader charges", "method": {"name": "r²SCAN, with Bader's analysis of the density", "program": "our DFT code", "known_error": "In our tests on over 100 crystals, our DFT code's and VASP's mean charges of an element differed by 0.01 e in the median, and by about 0.3 e at most, in perchlorates, where our DFT code's match a calculation with all the electrons."}, "notes": ["Sites are numbered by element in the order of the structure's list, and are given only where an element's atoms differ by 0.05 e or more.", "A Bader charge is not an oxidation state: in a salt it's usually smaller, and in an alloy it also counts how the atoms share the space.", "Our own script averages the atoms' charges, and gives any maximum of the density on a bond between two like atoms of a non-metal or metalloid to those atoms.", "Electrons between the atoms, as in an electride, count as an atom's unless the density has a maximum there.", "The values leave out spin–orbit coupling."], "values": {"mean_charges_e": {"Y": 1.67, "Pd": -1.63, "Au": -1.76}, "charges_of_unlike_sites_e": {"Y1": 1.66, "Y2": 1.71, "Y3": 1.65, "Pd1": -1.6, "Pd2": -1.67}, "mean_basin_volumes_Å3": {"Y": 16.3, "Pd": 28.5, "Au": 31.1}}, "structure": {"cell": {"a": 5.585, "b": 4.618, "c": 10.701, "beta": 96.85}, "sites": [["Y", "2e", 0.0928, 0.25, 0.2926], ["Y", "2e", 0.2488, 0.25, 0.9551], ["Y", "2e", 0.3818, 0.25, 0.6192], ["Pd", "2e", 0.5835, 0.25, 0.1977], ["Pd", "2e", 0.8537, 0.25, 0.5258], ["Au", "2e", 0.731, 0.25, 0.8578]], "relaxed_in": "r²SCAN", "starting_structure": "a guess, made by putting other elements into another crystal's structure, and relaxing or resizing it with learned potentials"}, "ground_state": {"method": "r²SCAN", "program": "our DFT code", "energy_above_hull_meV_per_atom": 0, "magnetic_order": "none"}, "run_times": {"this_property": ["Our DFT code, r²SCAN single point with Bader charges (12 atoms, 324 k-points): 19 s on 16 vCPUs (AMD EPYC)."]}}